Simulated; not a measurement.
{"formula": "Zr5Mn4Ir", "space_group": "P4/mmm", "property": "magnetic ground state among collinear orders", "method": {"name": "r²SCAN", "program": "dft", "known_error": "On metals of V to Ni other than oxides and halides in our tests, it told rightly whether a magnet has a net moment or is an antiferromagnet in 82 of 96, made strong magnets' net moments 14% too large on average, and gave moments to 13 of 22 that have no magnetic order. Its competing phases and elements may have used any of our builds. Put on one zero, their energies agreed within 0.13 meV per atom in nine of ten, but about one magnetic run in fifty ended in another state."}, "notes": ["The moments are spins alone, and a site's is that within a sphere whose radius is about 0.4 of its atom's shortest bond.", "A label such as Zr2 counts that element's sites, in the structure's order.", "The values with spin–orbit coupling rest on a further run, with no atom moved and the spins started along c. All the others leave it out.", "Plain r²SCAN's moments in the antiferromagnetic metals that we tested were about right where the measured ones are large, but 1 to 2 μB too high where those are about 2 μB or less. Plain r²SCAN also gives moments, small or large, to many metals that have no magnetic order.", "r²SCAN's large moments on Mn made several metals' volumes over 5% too large in our tests."], "caution": "Some of these results are doubtful; see the notes after them.", "structure": {"cell": {"a": 3.103, "c": 19.38}, "sites": [["Zr", "1a", 0, 0, 0], ["Zr", "2g", 0, 0, 0.2055], ["Zr", "2g", 0, 0, 0.4073], ["Mn", "2h", 0.5, 0.5, 0.1016], ["Mn", "2h", 0.5, 0.5, 0.306], ["Ir", "1d", 0.5, 0.5, 0.5]], "relaxed_in": "r²SCAN", "starting_structure": "a guess, made by putting other elements into a known structure and scaling its cell"}, "values": {"magnetic_order": "antiferromagnetic", "kind_of_order_is_decided_in_this_method": true, "net_moment_μB_per_formula_unit": 0.0, "site_moments_μB": {"Zr2": [0.11, -0.11], "Zr3": [0.48, -0.48], "Mn1": [3.69, -3.69], "Mn2": [3.55, -3.55]}, "with_spin_orbit": {"sizes_of_spin_moments_μB": {"Zr": {"from": 0.0, "to": 0.48}, "Mn": {"from": 3.54, "to": 3.67}}}, "without_it_on_the_same_k_points": {"sizes_of_spin_moments_μB": {"Zr": {"from": 0.0, "to": 0.48}, "Mn": {"from": 3.54, "to": 3.67}}}, "list_of_orders": [{"order": "the ground state's order (spins opposed in none of the Mn1–Mn1 pairs at 3.10 Å, all at 3.94 Å, all of the Mn1–Mn2 pairs at 3.96 Å and all of the Mn2–Mn2 pairs at 7.52 Å)", "energy_meV_per_magnetic_atom": -28}, {"order": "spins opposed in none of the Mn1–Mn1 pairs at 3.10 Å, all at 3.94 Å, none of the Mn1–Mn2 pairs at 3.96 Å and all of the Mn2–Mn2 pairs at 7.52 Å", "energy_meV_per_magnetic_atom": -14.6}, {"order": "spins opposed in none of the Mn1–Mn1 pairs at 3.10 Å, all at 3.94 Å, all of the Mn1–Mn2 pairs at 3.96 Å and none of the Mn2–Mn2 pairs at 7.52 Å", "energy_meV_per_magnetic_atom": -14.5}, {"order": "parallel spins on Mn1 and Mn2 with Zr1 and Zr2 opposed", "energy_meV_per_magnetic_atom": 0}, {"order": "spins opposed in all of the Mn1–Mn1 pairs at 3.10 Å, none at 3.94 Å, all of the Mn1–Mn2 pairs at 3.96 Å and all of the Mn2–Mn2 pairs at 7.52 Å", "energy_meV_per_magnetic_atom": 243}]}, "ground_state": {"method": "r²SCAN", "program": "dft", "energy_above_hull_meV_per_atom": 141}, "notes_on_the_results": {"notes": ["By their coarse meshes of k-points, the list's energies can be several meV off.", "The crystal's relaxation moved far from the starting structure.", "Spins are parallel out to 3.10 Å, and opposed in all of the Mn1–Mn1 pairs at 3.94 Å and in all of the Mn1–Mn2 pairs at 3.96 Å. The spins form alternating (001) layers, 3.9 to 7.5 Å apart.", "This is the lowest state found from 42 collinear starts. The list's distances and energies, per Mn, are from rougher runs with fewer k-points, on one structure close to the final one. With the two compared states relaxed and with the full k-points, this state lies 5.0 meV per Mn below the state whose large Mn spins are parallel. The list leaves out further states, from −10.2 up."]}}